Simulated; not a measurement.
{"material": "amorphous Ge₃₄Si₁₉Se₃₇.₆Te₉.₄", "family": "chalcogenide glasses", "design": {"Ge": 34, "As": 0, "Sb": 0, "Si": 19, "Ga": 0, "chalcogens": {"Se": 80, "Te": 20}}, "nominal_atomic_percent": {"Ge": 34, "Si": 19, "Se": 37.6, "Te": 9.4}, "method": "One small cell of this glass, which a learned potential quenched from the melt. r²SCAN-D3 in the DFT code relaxed the atoms without spin, in a cell whose volume the potential had set, and HSE06 was run on the result. A gap lies between a cell's highest filled and lowest empty levels at Γ. The gap without tail states leaves about four orbitals per hundred atoms out of each band. The formation energy is from the elements' crystals, with no correction. The quench is many orders of magnitude faster than any real melt's, and the glass has no hydrogen or pores, so a deposited film may be denser or lighter. This composition may crystallise or unmix when it is really melted. In tests r²SCAN-D3 lowered the potential's resting cells by 20 to 75 meV/atom, so the potential's structures are approximate.", "check_against_measurements": "None of these values has been checked against measurements.", "atoms_in_the_cell": {"Ge": 27, "Se": 30, "Si": 15, "Te": 8}, "shows_crystalline_order": false, "formation_energy_ev_per_atom": -0.11, "r2scan_gap_ev": 0.513, "r2scan_gap_without_tail_states_ev": 1.462, "hse06_gap_ev": 0.772, "hse06_gap_without_tail_states_ev": 1.839, "relaxation": {"converged": true, "steps": 11, "energy_change_ev": -1.217, "largest_force_left_ev_per_angstrom": 0.058}, "structure_from_the_learned_potential": {"cubic_cell_side_angstrom": 13.188, "positions_angstrom": {"Ge": [[4.199, 11.36, 1.724], [13.01, 7.434, 0.478], [9.929, 5.511, 1.784], [5.343, 1.169, 2.173], [1.282, 12.866, 1.285], [8.969, 7.864, 11.954], [9.773, 9.929, 13.079], [6.198, 0.738, 11.555], [5.352, 0.807, 9.211], [11.577, 5.503, 13.126], [2.068, 6.139, 8.072], [10.082, 3.162, 2.721], [3.316, 12.517, 8.776], [3.064, 4.64, 6.064], [9.339, 2.019, 8.534], [7.288, 10.633, 9.579], [4.927, 8.314, 12.106], [11.69, 9.416, 1.346], [8.701, 4.442, 9.527], [9.49, 1.442, 1.1], [7.64, 0.095, 1.96], [10.257, 5.917, 11.01], [7.76, 11.118, 0.715], [3.134, 7.403, 4.198], [2.995, 9.643, 5.303], [7.803, 12.043, 11.587], [10.937, 0.67, 10.091]], "Se": [[12.108, 11.987, 1.874], [4.588, 13.158, 5.474], [1.095, 4.358, 9.386], [10.87, 5.68, 5.456], [5.882, 9.677, 1.124], [2.245, 0.985, 10.278], [11.571, 6.786, 9.209], [3.045, 3.08, 4.074], [10.756, 2.224, 6.571], [7.897, 7.194, 4.464], [1.124, 1.526, 6.858], [4.055, 6.807, 9.397], [4.64, 9.681, 7.074], [12.682, 1.558, 12.361], [9.228, 2.692, 12.249], [4.794, 6.071, 5.249], [6.976, 8.286, 10.616], [9.455, 9.902, 8.572], [2.106, 10.583, 0.978], [1.436, 12.82, 3.947], [1.01, 6.238, 3.948], [7.952, 6.185, 7.955], [7.448, 3.596, 5.417], [3.6, 7.376, 1.839], [0.852, 8.387, 11.717], [12.254, 12.353, 8.708], [4.458, 0.163, 0.057], [12.46, 2.877, 2.776], [10.998, 9.028, 3.601], [6.534, 4.456, 10.692]], "Si": [[3.465, 8.968, 8.898], [9.25, 2.309, 4.848], [12.761, 3.464, 0.588], [1.582, 6.323, 1.726], [2.234, 2.539, 8.614], [11.184, 0.039, 0.178], [12.643, 8.671, 9.933], [10.221, 11.906, 11.617], [8.605, 5.547, 5.9], [1.215, 8.524, 8.351], [3.482, 11.688, 4.078], [2.654, 1.195, 5.191], [10.053, 6.952, 3.711], [6.964, 2.899, 12.274], [11.207, 10.642, 9.824]], "Te": [[7.793, 6.479, 0.653], [1.992, 4.157, 0.445], [7.501, 0.203, 7.851], [0.564, 9.684, 6.25], [3.957, 10.639, 10.738], [8.612, 13.074, 4.369], [4.578, 3.142, 7.927], [6.037, 3.599, 1.315]]}}, "structure_relaxed_by_dft": {"cubic_cell_side_angstrom": 13.188, "positions_angstrom": {"Ge": [[4.288, 11.339, 1.686], [12.966, 7.414, 0.39], [9.845, 5.573, 1.76], [5.271, 1.151, 2.283], [1.306, 12.782, 1.254], [8.816, 7.838, 12.069], [9.705, 9.869, 13.145], [6.271, 0.699, 11.61], [5.459, 0.735, 9.283], [11.43, 5.487, 13.064], [1.824, 6.037, 7.822], [10.01, 3.225, 2.684], [3.518, 12.411, 8.686], [3.161, 4.498, 6.114], [9.659, 2.474, 8.535], [7.296, 10.657, 9.481], [4.914, 8.447, 12.199], [11.573, 9.29, 1.393], [8.63, 4.658, 9.517], [9.455, 1.392, 1.128], [7.604, 0.078, 2.074], [10.191, 6.08, 10.99], [7.767, 11.154, 0.742], [3.178, 7.403, 4.106], [3.095, 9.629, 5.271], [7.781, 11.956, 11.611], [10.488, 0.566, 9.935]], "Se": [[12.16, 11.836, 1.809], [4.691, 0.001, 5.554], [0.926, 4.154, 9.199], [10.782, 5.719, 5.46], [5.912, 9.633, 1.258], [2.491, 0.918, 10.297], [11.678, 6.828, 9.293], [2.941, 3.123, 3.999], [10.911, 2.41, 6.465], [7.811, 7.211, 4.42], [1.279, 1.249, 6.875], [3.802, 6.595, 9.246], [4.695, 9.583, 7.032], [12.637, 1.563, 12.328], [9.226, 2.691, 12.283], [4.74, 6.083, 5.264], [6.895, 8.364, 10.716], [9.479, 9.738, 8.787], [2.168, 10.473, 1.193], [1.657, 12.776, 3.906], [0.995, 6.402, 3.869], [7.864, 6.339, 7.961], [7.494, 3.596, 5.532], [3.672, 7.24, 1.73], [0.878, 8.517, 11.777], [12.109, 12.468, 8.66], [4.452, 0.093, 0.108], [12.425, 3.152, 2.682], [10.903, 9.08, 3.673], [6.536, 4.407, 10.701]], "Si": [[3.39, 8.768, 8.757], [9.311, 2.384, 4.845], [12.765, 3.509, 0.46], [1.581, 6.342, 1.636], [2.297, 2.434, 8.607], [11.185, 0.037, 0.17], [12.711, 8.775, 9.928], [10.193, 11.806, 11.737], [8.525, 5.625, 5.916], [1.13, 8.495, 8.181], [3.7, 11.702, 4.095], [2.765, 1.251, 5.173], [9.988, 6.993, 3.726], [6.958, 2.896, 12.361], [11.222, 10.725, 9.852]], "Te": [[7.625, 6.437, 0.724], [1.994, 4.194, 0.344], [7.987, 0.406, 8.23], [0.709, 10.0, 6.226], [3.691, 10.439, 10.665], [8.79, 13.135, 4.443], [4.653, 2.972, 7.91], [5.917, 3.558, 1.365]]}}, "run_times": ["a learned potential's quench at 0.5 K/ps in LAMMPS, 4 melts to a run, 4 runs (400 to 401 atoms): 5,871 to 7,648 s each on 4 vCPUs (AMD EPYC).", "a learned potential's quench of 6 small cells in LAMMPS (80 atoms): 277 s on 4 vCPUs (AMD EPYC).", "r²SCAN-D3 relaxation, 6 runs (78 to 80 atoms): 104 to 204 s each on 16 vCPUs (AMD EPYC, Intel Xeon).", "r²SCAN-D3 single point, 6 runs (78 to 80 atoms): 8 to 19 s each on 16 vCPUs (AMD EPYC, Intel Xeon).", "HSE06 single point, 6 runs (78 to 80 atoms): 31 to 72 s each on 16 vCPUs (AMD EPYC, Intel Xeon)."]}